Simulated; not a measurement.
{"subject": "Diffusion of Al in place of Ti, with one Ti vacancy, along the Σ13 (510)[001] symmetric tilt boundary of TiN (rock salt)", "series": ["Vacancies, alone or with a guest, diffusing along the Σ13 (510)[001] symmetric tilt boundary of TiN (rock salt), in which the moving element changes", "Diffusion of Al in place of Ti, with one Ti vacancy, along grain boundaries of TiN (rock salt), in which the boundary changes"], "method": "Plane-wave PAW r²SCAN, at a cutoff of 510 eV, with no spin–orbit coupling, zero-point energy, tunnelling or entropy. The periodic cell has 232 sites and one defect, 8.5 Å from its images. Its size is fixed, as are the atoms at its second boundary, 13.3 Å away. The perfect crystal's cell has 128 sites, and meshes that are about as dense. A learned potential proposed the defect's forms and the hops between them, some of several atoms at once, within about 4.5 Å of the boundary. An optimiser of ours then relaxed on r²SCAN's forces the forms that might be lowest, and the forms and saddles of the lowest routes, aiming at 0.03 eV/Å, on 4 k-points and with a Gaussian smearing of 0.25 eV. Those runs had no spin. It passed by those of the host's hops that the potential, corrected by the case's DFT results, put about 0.3 eV or more under their route's top. Hops in which atoms pass from site to site in a ring round the cell were left out. Each relaxed hop was traced from end to end, in steps that move no atom by more than about 1 Å, so a short one may have no points but its ends and its top. No frequencies were calculated. Each energy is a single point on 24 k-points, with a search for lower electronic states, extrapolated from a smearing of 0.15 eV. There the program solves a few k-points and interpolates to the rest, and the search's trials take a coarser mesh. The other methods are such single points on r²SCAN's deciding structures, on 24 k-points, scaled to their own volume of TiN: PBEsol (480 eV, lengths × 0.9931) and RPBE (480 eV, lengths × 1.01). Lengths, charges and moments are r²SCAN's. A route is a chain of hops that carries Al on without end, at least partly along the named direction, and its migration barrier is its highest point over that defect's lowest form. A guest and its vacancy or extra atom travel together, within about half the cell's width, so routes on which they part are left out. Of the host's atoms only Ti was sent from site to site, so forms and routes with antisites weren't sought, though any that turned up count. They could raise or lower the barrier. Each migration barrier counts from the lowest state in its own cell, so where the boundary binds the mover it can have a higher one than the crystal and still carry more.", "known_errors": "In random cases without a gap, a second search, twice as hard and on another potential, changed the easiest direction's value by 0.03 eV on average (2% of the mean value), and by over 0.1 eV in 4 of 32, and the other direction's by 0.02 eV on average (1% of the mean value), and by over 0.1 eV in 3 of 32. In tests, mostly of metals' grain boundaries, a new search in a cell of about twice the area changed the easiest direction's value by 0.15 eV on average (8% of the mean value), and by over 0.1 eV in 7 of 12, and the other direction's by 0.13 eV on average (6% of the mean value), and by over 0.1 eV in 3 of 11. One ordered boundary or interface at 0 K isn't a real one, which is more disordered and has many routes.", "lab_check": "Too few measurements could be compared to pass or fail our migration barriers in conducting compounds. The mean error of r²SCAN was 1.56 eV for 3 loosely measured activation energies of guests in films of TiN (205% of their size, with all of ours too high). Such measurements disagree widely, and a film may have open gaps between its grains.", "clean_boundary": {"method": "r²SCAN", "crystal": "rock salt", "sigma": 13, "disorientation_deg": 22.62, "energy_J_m2": 2.165, "excess_volume_A": 1.24, "work_of_separation_J_m2": 1.45, "roomiest_hole_radius_A": 2.83, "roomiest_hole_radius_in_the_bulk_A": 1.83, "repeat_in_coincidence_cells": 1, "found_by": "A search of 475 trials on interatomic potentials, ranked by the learned PET-MAD, varied the grains' slide, the boundary's number of atoms and its repeat, at the crystal's composition. r²SCAN relaxed the lowest candidates, and this is the lowest of those that ended soundly, or the simplest that ties with it."}, "in_the_perfect_crystal": [{"defect": "Al in place of Ti, with one Ti vacancy", "searched": {"PET-MAD": {"starts": 20, "forms": 4, "paths": 13}, "r²SCAN": {"forms": 4, "paths": 2}}, "forms": [{"form": "A", "Al": {"neighbours_A": {"N": [1.97, 2.03, 2.06, 2.06, 2.06, 2.06]}, "next_atom_beyond_those_A": 2.99, "Voronoi_volume_A3": 8.5, "from_the_nearest_Ti_site_A": 0.01, "Bader_charge_e": 2.54}, "emptiest_Ti_site_before_it_was_emptied": {"neighbours_A": {"N": [2.12, 2.12, 2.12, 2.12, 2.12, 2.12]}, "next_atom_beyond_those_A": 2.99, "Voronoi_volume_A3": 9.5}, "nearest_atom_to_that_site_now_A": 2.17, "Al_to_that_A": 4.24, "over_the_lowest_form_eV": {"r²SCAN": 0.0}}, {"form": "B", "Al": {"neighbours_A": {"N": [2.0, 2.0, 2.05, 2.05, 2.12, 2.13]}, "next_atom_beyond_those_A": 2.91, "Voronoi_volume_A3": 8.7, "from_the_nearest_Ti_site_A": 0.11, "Bader_charge_e": 2.54}, "emptiest_Ti_site_before_it_was_emptied": {"neighbours_A": {"N": [2.12, 2.12, 2.12, 2.12, 2.12, 2.12]}, "next_atom_beyond_those_A": 2.99, "Voronoi_volume_A3": 9.5}, "nearest_atom_to_that_site_now_A": 2.18, "Al_to_that_A": 2.89, "over_the_lowest_form_eV": {"r²SCAN": 0.23}}], "main_hops": [{"hop": 1, "between_forms": ["B", "B"], "atoms_that_move_A": [["Al", 2.78]], "Al_at_the_top": {"neighbours_A": {"N": [1.75, 1.75]}, "next_atom_beyond_those_A": 2.11, "Voronoi_volume_A3": 10.3, "Bader_charge_e": 2.48}, "top_over_its_two_ends_eV": {"r²SCAN": [2.21, 2.21]}, "top_over_the_lowest_form_eV": {"r²SCAN": 2.44}}, {"hop": 2, "between_forms": ["A", "B"], "atoms_that_move_A": [["Ti", 2.84]], "Ti_at_the_top": {"neighbours_A": {"N": [1.87, 1.87, 2.13, 2.14]}, "next_atom_beyond_those_A": 2.47, "Voronoi_volume_A3": 10.9, "Bader_charge_e": 1.81}, "top_over_its_two_ends_eV": {"r²SCAN": [3.81, 3.58]}, "top_over_the_lowest_form_eV": {"r²SCAN": 3.81}}], "lowest_route_in_any_direction": {"hops_in_a_repeat": 6, "repeat_A": 3.0, "highest_hop": 2, "migration_barrier_eV": {"r²SCAN": 3.81, "PBEsol": 3.94, "RPBE": 3.48}}}], "at_the_boundary": [{"defect": "Al in place of Ti, with one Ti vacancy", "searched": {"PET-MAD": {"starts": 178, "forms": 172, "paths": 1218}, "r²SCAN": {"forms": 46, "paths": 21, "further_tops_looked_at": 24}}, "forms": [{"form": "A", "Al": {"height_A": 0.97, "neighbours_A": {"N": [1.86, 1.92, 1.94, 2.1, 2.1]}, "next_atom_beyond_those_A": 2.79, "Voronoi_volume_A3": 10.5, "from_the_nearest_Ti_site_A": 0.03, "Bader_charge_e": 2.51}, "emptiest_Ti_site_before_it_was_emptied": {"height_A": 3.34, "neighbours_A": {"N": [2.1, 2.12, 2.12, 2.12, 2.16, 2.27]}, "next_atom_beyond_those_A": 2.8, "Voronoi_volume_A3": 9.8}, "nearest_atom_to_that_site_now_A": 2.14, "Al_to_that_A": 5.06, "over_the_lowest_form_eV": {"r²SCAN": 0.0}}, {"form": "B", "Al": {"height_A": 0.96, "neighbours_A": {"N": [1.86, 1.94, 1.94, 2.08, 2.08]}, "next_atom_beyond_those_A": 2.8, "Voronoi_volume_A3": 10.4, "from_the_nearest_Ti_site_A": 0.03, "Bader_charge_e": 2.51}, "emptiest_Ti_site_before_it_was_emptied": {"height_A": 3.73, "neighbours_A": {"N": [2.11, 2.12, 2.12, 2.12, 2.13, 2.22]}, "next_atom_beyond_those_A": 2.92, "Voronoi_volume_A3": 9.7}, "nearest_atom_to_that_site_now_A": 2.13, "Al_to_that_A": 5.86, "over_the_lowest_form_eV": {"r²SCAN": 0.04}}, {"form": "C", "Al": {"height_A": 0.96, "neighbours_A": {"N": [1.87, 1.93, 1.93, 1.97, 1.99]}, "next_atom_beyond_those_A": 2.78, "Voronoi_volume_A3": 9.9, "from_the_nearest_Ti_site_A": 0.03, "Bader_charge_e": 2.52}, "emptiest_Ti_site_before_it_was_emptied": {"height_A": 0.97, "neighbours_A": {"N": [1.93, 1.99, 2.05, 2.12, 2.12]}, "next_atom_beyond_those_A": 2.8, "Voronoi_volume_A3": 11.3}, "nearest_atom_to_that_site_now_A": 1.92, "Al_to_that_A": 4.23, "over_the_lowest_form_eV": {"r²SCAN": 0.24}}, {"form": "D", "Al": {"height_A": 2.65, "neighbours_A": {"N": [1.92, 1.92, 1.96, 1.96, 2.21]}, "next_atom_beyond_those_A": 2.78, "Voronoi_volume_A3": 11.6, "from_the_nearest_Ti_site_A": 0.08, "Bader_charge_e": 2.5}, "emptiest_Ti_site_before_it_was_emptied": {"height_A": 2.61, "neighbours_A": {"N": [1.99, 2.04, 2.12, 2.12, 2.17]}, "next_atom_beyond_those_A": 2.86, "Voronoi_volume_A3": 13.0}, "nearest_atom_to_that_site_now_A": 2.07, "Al_to_that_A": 4.23, "over_the_lowest_form_eV": {"r²SCAN": 0.25}}, {"form": "E", "Al": {"height_A": 0.97, "neighbours_A": {"N": [1.86, 1.9, 1.95, 1.97]}, "next_atom_beyond_those_A": 2.33, "Voronoi_volume_A3": 10.4, "from_the_nearest_Ti_site_A": 0.2, "Bader_charge_e": 2.51}, "emptiest_Ti_site_before_it_was_emptied": {"height_A": 1.25, "neighbours_A": {"N": [2.06, 2.1, 2.12, 2.12, 2.16, 2.37]}, "next_atom_beyond_those_A": 2.92, "Voronoi_volume_A3": 10.0}, "nearest_atom_to_that_site_now_A": 2.12, "Al_to_that_A": 2.75, "over_the_lowest_form_eV": {"r²SCAN": 0.77}}, {"form": "F", "Al": {"height_A": 1.2, "neighbours_A": {"N": [2.0, 2.01, 2.02, 2.1, 2.13, 2.28]}, "next_atom_beyond_those_A": 2.87, "Voronoi_volume_A3": 9.2, "from_the_nearest_Ti_site_A": 0.08, "Bader_charge_e": 2.53}, "emptiest_Ti_site_before_it_was_emptied": {"height_A": 0.97, "neighbours_A": {"N": [1.93, 1.99, 2.05, 2.12, 2.12]}, "next_atom_beyond_those_A": 2.8, "Voronoi_volume_A3": 11.3}, "nearest_atom_to_that_site_now_A": 1.93, "Al_to_that_A": 2.87, "over_the_lowest_form_eV": {"r²SCAN": 0.88}}, {"form": "G", "Al": {"height_A": 2.61, "neighbours_A": {"N": [1.91, 1.96, 1.96, 2.19, 2.21]}, "next_atom_beyond_those_A": 2.78, "Voronoi_volume_A3": 12.9, "from_the_nearest_Ti_site_A": 0.16, "Bader_charge_e": 2.47}, "emptiest_Ti_site_before_it_was_emptied": {"height_A": 2.19, "neighbours_A": {"N": [1.99, 2.07, 2.08, 2.12, 2.12]}, "next_atom_beyond_those_A": 2.93, "Voronoi_volume_A3": 12.7}, "nearest_atom_to_that_site_now_A": 2.09, "Al_to_that_A": 2.77, "over_the_lowest_form_eV": {"r²SCAN": 1.46}}, {"form": "H", "Al": {"height_A": 0.58, "neighbours_A": {"N": [1.9, 1.92]}, "next_atom_beyond_those_A": 2.6, "Voronoi_volume_A3": 20.7, "from_the_nearest_Ti_site_A": 2.61, "Bader_charge_e": 1.08}, "emptiest_Ti_site_before_it_was_emptied": {"height_A": 0.97, "neighbours_A": {"N": [1.93, 1.99, 2.05, 2.12, 2.12]}, "next_atom_beyond_those_A": 2.8, "Voronoi_volume_A3": 11.3}, "nearest_atom_to_that_site_now_A": 1.97, "Al_to_that_A": 2.98, "over_the_lowest_form_eV": {"r²SCAN": 2.71}}], "main_hops": [{"hop": 1, "between_forms": ["C", "H"], "atoms_that_move_A": [["Al", 3.06]], "Al_at_the_top": {"height_A": 0.49, "neighbours_A": {"N": [1.93, 2.22]}, "next_atom_beyond_those_A": 2.57, "Voronoi_volume_A3": 20.3, "Bader_charge_e": 0.84}, "top_over_its_two_ends_eV": {"r²SCAN": [2.52, 0.05]}, "top_over_the_lowest_form_eV": {"r²SCAN": 2.76}}, {"hop": 2, "between_forms": ["E", "F"], "atoms_that_move_A": [["Al", 2.69]], "Al_at_the_top": {"height_A": 0.76, "neighbours_A": {"N": [1.75, 1.8]}, "next_atom_beyond_those_A": 2.22, "Voronoi_volume_A3": 10.8, "Bader_charge_e": 2.46}, "top_over_its_two_ends_eV": {"r²SCAN": [2.29, 2.18]}, "top_over_the_lowest_form_eV": {"r²SCAN": 3.06}}, {"hop": 3, "between_forms": ["G", "D"], "atoms_that_move_A": [["Ti", 2.67]], "Ti_at_the_top": {"height_A": 2.63, "neighbours_A": {"N": [1.87, 1.9, 2.12, 2.22]}, "next_atom_beyond_those_A": 2.49, "Voronoi_volume_A3": 14.6, "Bader_charge_e": 1.83}, "top_over_its_two_ends_eV": {"r²SCAN": [2.27, 3.48]}, "top_over_the_lowest_form_eV": {"r²SCAN": 3.73}}], "lowest_route_along_[001]": {"hops_in_a_repeat": 10, "repeat_A": {"[001]": 4.23, "[1-50]": 0.0}, "highest_hop": 1, "migration_barrier_eV": {"r²SCAN": 2.76, "PBEsol": 2.88, "RPBE": 2.79}}, "lowest_route_along_[1-50]": {"hops_in_a_repeat": 21, "repeat_A": {"[001]": 0.0, "[1-50]": 10.79}, "highest_hop": 3, "migration_barrier_eV": {"r²SCAN": 3.73, "PBEsol": 3.81, "RPBE": 3.43}}}], "result": {"in the perfect crystal": {"migration_barrier_eV": {"r²SCAN": 3.81, "PBEsol": 3.94, "RPBE": 3.48}}, "along [001]": {"migration_barrier_eV": {"r²SCAN": 2.76, "PBEsol": 2.88, "RPBE": 2.79}}, "along [1-50]": {"migration_barrier_eV": {"r²SCAN": 3.73, "PBEsol": 3.81, "RPBE": 3.43}}, "segregation_energy_eV_negative_if_bound": {"r²SCAN": -0.59, "PBEsol": -0.51, "RPBE": -0.57}, "easiest_top_over_the_lowest_state_in_the_perfect_crystal_eV": {"r²SCAN": 2.17, "PBEsol": 2.36, "RPBE": 2.22}, "easiest_direction_less_the_perfect_crystal_eV": {"r²SCAN": -1.05, "PBEsol": -1.06, "RPBE": -0.69}, "agreement": "The methods agree on the sign. In r²SCAN, PBEsol and RPBE the migration barrier is lower along the boundary. They span 0.37 eV, or 35% of the largest.", "with_the_segregation_energy_counted": {"about": "That difference plus the segregation energy is the change in the activation energy of the flux that this defect carries, while it's dilute and in equilibrium with the perfect crystal. A strongly bound one soon fills its sites, and then gains less. Another defect may carry more.", "easiest_direction_less_the_perfect_crystal_eV": {"r²SCAN": -1.64, "PBEsol": -1.57, "RPBE": -1.25}, "agreement": "The methods agree on the sign. In r²SCAN, PBEsol and RPBE that flux has a lower activation energy along the boundary. They span 0.39 eV, or 24% of the largest."}, "log10_rates": {"about": "The common logarithm of (kT/h) exp(−E/kT), per second, with that migration barrier as E. The prefactor is assumed, and entropies and correlation are left out, so it may be off by a few powers of ten. It's for a defect that is already there.", "at_100_C": {"easiest direction": {"r²SCAN": -24.4, "PBEsol": -26.0, "RPBE": -24.8, "spread": 1.6}, "perfect crystal": {"r²SCAN": -38.6, "PBEsol": -40.3, "RPBE": -34.1, "spread": 6.2}}, "at_400_C": {"easiest direction": {"r²SCAN": -7.5, "PBEsol": -8.4, "RPBE": -7.7, "spread": 0.9}, "perfect crystal": {"r²SCAN": -15.4, "PBEsol": -16.4, "RPBE": -12.9, "spread": 3.5}}}}, "structures": {"of": "Al in place of Ti, with one Ti vacancy, at the boundary, relaxed in r²SCAN", "cell_A": [[8.4644, 0.0, 0.0], [4.2322, 10.79, 0.0], [0.0, 0.0, 26.5496]], "boundary_at_z_A": 13.27, "symbols": "N N N N N N N N N N N N Ti Ti Ti Ti Ti Ti Ti Ti Ti Ti Ti Ti N N N N N N N N N N N N N N N N N N N N N N N N N N N N N N N N N N N N N N N N N N N N N N N N N N N N N N N N N N N N N N N N N N N N N N N N N N N N N N N N N N N N N N N N N N N N N N N N N N N N N N N N Ti Ti Ti Ti Ti Ti Ti Ti Ti Ti Ti Ti Ti Ti Ti Ti Ti Ti Ti Ti Ti Ti Ti Ti Ti Ti Ti Ti Ti Ti Ti Ti Ti Ti Ti Ti Ti Ti Ti Ti Ti Ti Ti Ti Ti Ti Ti Ti Ti Ti Ti Ti Ti Ti Ti Ti Ti Ti Ti Ti Ti Ti Ti Ti Ti Ti Ti Ti Ti Ti Ti Ti Ti Ti Ti Ti Ti Ti Ti Ti Ti Ti Ti Ti Ti Ti Ti Ti Ti Ti Ti Ti Ti Ti Ti Ti Ti Ti Ti Ti Ti Ti Al", "lowest_form_A": [[1.06, 7.42, 0.96], [3.17, 5.31, 1.12], [1.06, 3.24, 1.57], [3.17, 3.24, 24.98], [1.06, 5.31, 25.43], [3.17, 7.42, 25.59], [5.29, 7.42, 0.96], [7.41, 5.31, 1.12], [5.29, 3.24, 1.57], [7.41, 3.24, 24.98], [5.29, 5.31, 25.43], [7.41, 7.42, 25.59], [3.17, 7.29, 0.97], [1.06, 5.28, 1.25], [3.17, 3.27, 1.74], [1.06, 3.27, 24.81], [3.17, 5.28, 25.3], [1.06, 7.29, 25.58], [7.41, 7.29, 0.97], [5.29, 5.28, 1.25], [7.41, 3.27, 1.74], [5.29, 3.27, 24.81], [7.41, 5.28, 25.3], [5.29, 7.29, 25.58], [3.18, 1.22, 2.04], [1.06, 10.0, 2.51], [3.17, 7.92, 2.93], [1.06, 5.8, 3.29], [3.17, 3.73, 3.71], [1.06, 1.66, 4.15], [3.17, 10.38, 4.59], [1.06, 8.3, 5.01], [3.17, 6.23, 5.42], [1.06, 4.16, 5.82], [3.17, 2.09, 6.25], [1.06, 0.01, 6.66], [3.18, 8.71, 7.05], [1.05, 6.63, 7.47], [3.17, 4.57, 7.89], [1.06, 2.5, 8.3], [3.18, 0.45, 8.72], [1.06, 9.13, 9.14], [3.18, 7.06, 9.58], [1.08, 5.01, 10.01], [3.17, 2.9, 10.48], [1.05, 0.8, 10.79], [3.17, 9.55, 11.27], [1.06, 7.55, 11.69], [3.18, 5.46, 12.13], [1.08, 3.42, 12.3], [3.17, 3.39, 14.15], [1.06, 5.49, 14.42], [3.18, 7.55, 14.83], [1.06, 9.57, 15.29], [3.17, 0.79, 15.75], [1.06, 2.88, 16.16], [3.17, 4.99, 16.54], [1.06, 7.07, 16.97], [3.17, 9.14, 17.4], [1.06, 0.41, 17.84], [3.17, 2.49, 18.24], [1.06, 4.56, 18.68], [3.17, 6.63, 19.09], [1.06, 8.71, 19.5], [3.17, 0.0, 19.9], [1.06, 2.08, 20.31], [3.17, 4.16, 20.72], [1.06, 6.23, 21.14], [3.18, 8.31, 21.55], [1.06, 10.38, 21.97], [3.17, 1.66, 22.4], [1.06, 3.73, 22.85], [3.17, 5.8, 23.26], [1.06, 7.92, 23.62], [3.18, 10.0, 24.05], [1.06, 1.22, 24.52], [7.41, 1.22, 2.03], [5.29, 10.0, 2.51], [7.41, 7.92, 2.93], [5.29, 5.8, 3.29], [7.41, 3.72, 3.68], [5.29, 1.66, 4.15], [7.41, 10.38, 4.59], [5.29, 8.3, 5.01], [7.41, 6.23, 5.41], [5.29, 4.16, 5.82], [7.41, 2.09, 6.24], [5.29, 0.01, 6.66], [7.41, 8.7, 7.05], [5.3, 6.63, 7.47], [7.41, 4.55, 7.81], [5.29, 2.5, 8.3], [7.41, 0.42, 8.71], [5.29, 9.13, 9.14], [7.41, 7.12, 9.57], [5.26, 5.01, 10.01], [7.41, 2.78, 10.42], [5.3, 0.8, 10.79], [7.41, 9.57, 11.25], [5.29, 7.55, 11.69], [7.41, 5.56, 12.28], [5.27, 3.42, 12.3], [7.41, 3.38, 14.18], [5.29, 5.49, 14.42], [7.41, 7.56, 14.85], [5.29, 9.57, 15.29], [7.41, 0.79, 15.75], [5.28, 2.88, 16.16], [7.41, 4.99, 16.56], [5.29, 7.07, 16.97], [7.41, 9.14, 17.4], [5.29, 0.41, 17.84], [7.41, 2.49, 18.25], [5.29, 4.56, 18.68], [7.41, 6.63, 19.09], [5.29, 8.71, 19.5], [7.41, 0.0, 19.9], [5.29, 2.08, 20.31], [7.41, 4.16, 20.73], [5.29, 6.23, 21.14], [7.41, 8.31, 21.55], [5.29, 10.38, 21.97], [7.41, 1.66, 22.41], [5.29, 3.73, 22.85], [7.41, 5.8, 23.26], [5.29, 7.92, 23.62], [7.41, 10.0, 24.05], [5.29, 1.22, 24.52], [1.06, 1.26, 2.2], [3.17, 10.06, 2.62], [1.06, 7.97, 2.88], [3.17, 5.8, 3.34], [1.06, 3.73, 3.72], [3.17, 1.68, 4.18], [1.06, 10.38, 4.62], [3.18, 8.29, 4.97], [1.06, 6.21, 5.37], [3.17, 4.16, 5.82], [1.05, 2.1, 6.21], [3.18, 0.02, 6.68], [1.06, 8.71, 7.1], [3.17, 6.64, 7.52], [1.01, 4.59, 7.99], [3.18, 2.51, 8.34], [1.07, 0.45, 8.69], [3.18, 9.11, 9.11], [1.0, 7.01, 9.55], [3.18, 5.0, 9.93], [0.97, 2.88, 10.4], [3.18, 0.74, 10.68], [1.05, 9.52, 11.08], [3.18, 7.52, 11.52], [1.06, 5.54, 11.96], [1.03, 3.53, 14.21], [3.17, 5.52, 14.53], [1.06, 7.52, 15.01], [3.18, 9.53, 15.46], [1.06, 0.74, 15.87], [3.17, 2.81, 16.09], [1.06, 4.99, 16.61], [3.17, 7.06, 17.01], [1.06, 9.12, 17.44], [3.17, 0.43, 17.86], [1.06, 2.5, 18.22], [3.17, 4.57, 18.61], [1.06, 6.64, 19.04], [3.17, 8.71, 19.45], [1.06, 0.0, 19.9], [3.17, 2.08, 20.34], [1.06, 4.14, 20.77], [3.17, 6.22, 21.19], [1.06, 8.29, 21.58], [3.17, 10.37, 21.94], [1.06, 1.68, 22.37], [3.17, 3.74, 22.82], [1.06, 5.8, 23.21], [3.17, 7.97, 23.68], [1.06, 10.06, 23.93], [3.17, 1.26, 24.35], [5.29, 1.26, 2.2], [7.41, 10.06, 2.62], [5.29, 7.97, 2.88], [7.41, 5.8, 3.33], [5.29, 3.73, 3.72], [7.41, 1.68, 4.18], [5.29, 10.38, 4.62], [7.41, 8.29, 4.97], [5.29, 6.21, 5.37], [7.41, 4.15, 5.75], [5.29, 2.1, 6.21], [7.41, 0.0, 6.66], [5.29, 8.71, 7.1], [7.41, 6.61, 7.56], [5.34, 4.59, 7.99], [7.41, 2.55, 8.33], [5.28, 0.45, 8.69], [7.41, 9.18, 9.1], [5.35, 7.01, 9.54], [5.38, 2.88, 10.4], [7.41, 0.68, 10.66], [5.3, 9.52, 11.08], [7.41, 7.5, 11.5], [5.29, 5.54, 11.96], [7.41, 3.63, 12.25], [5.32, 3.53, 14.21], [7.41, 5.55, 14.52], [5.29, 7.52, 15.01], [7.41, 9.54, 15.46], [5.29, 0.74, 15.87], [7.41, 2.83, 16.12], [5.29, 4.99, 16.61], [7.41, 7.05, 17.01], [5.29, 9.12, 17.44], [7.41, 0.43, 17.86], [5.29, 2.5, 18.22], [7.41, 4.57, 18.62], [5.29, 6.64, 19.04], [7.41, 8.71, 19.46], [5.29, 0.0, 19.9], [7.41, 2.08, 20.35], [5.29, 4.14, 20.77], [7.41, 6.22, 21.19], [5.29, 8.29, 21.58], [7.41, 10.37, 21.94], [5.29, 1.68, 22.37], [7.41, 3.74, 22.81], [5.29, 5.8, 23.21], [7.41, 7.97, 23.68], [5.29, 10.06, 23.93], [7.41, 1.26, 24.35], [3.17, 3.53, 12.3]], "top_of_the_easiest_route_A": [[1.06, 7.42, 0.96], [3.17, 5.31, 1.12], [1.06, 3.24, 1.57], [3.17, 3.24, 24.98], [1.06, 5.31, 25.43], [3.17, 7.42, 25.59], [5.29, 7.42, 0.96], [7.41, 5.31, 1.12], [5.29, 3.24, 1.57], [7.41, 3.24, 24.98], [5.29, 5.31, 25.43], [7.41, 7.42, 25.59], [3.17, 7.29, 0.97], [1.06, 5.28, 1.25], [3.17, 3.27, 1.74], [1.06, 3.27, 24.81], [3.17, 5.28, 25.3], [1.06, 7.29, 25.58], [7.41, 7.29, 0.97], [5.29, 5.28, 1.25], [7.41, 3.27, 1.74], [5.29, 3.27, 24.81], [7.41, 5.28, 25.3], [5.29, 7.29, 25.58], [3.18, 1.22, 2.03], [1.06, 10.0, 2.51], [3.18, 7.92, 2.93], [1.06, 5.8, 3.3], [3.18, 3.73, 3.7], [1.07, 1.66, 4.14], [3.18, 10.38, 4.59], [1.07, 8.31, 5.01], [3.18, 6.23, 5.43], [1.07, 4.17, 5.84], [3.19, 2.09, 6.23], [1.07, 0.01, 6.67], [3.19, 8.71, 7.07], [1.07, 6.64, 7.49], [3.19, 4.58, 7.92], [1.07, 2.5, 8.3], [3.19, 0.43, 8.71], [1.08, 9.15, 9.16], [3.19, 7.07, 9.62], [1.07, 4.98, 10.03], [3.21, 2.89, 10.3], [1.07, 0.85, 10.87], [3.2, 9.62, 11.28], [1.07, 7.56, 11.71], [3.17, 5.59, 12.16], [1.11, 3.31, 12.33], [3.16, 3.46, 14.25], [1.03, 5.49, 14.34], [3.16, 7.51, 14.83], [1.04, 9.56, 15.26], [3.17, 0.79, 15.76], [1.03, 2.88, 16.17], [3.16, 4.98, 16.56], [1.04, 7.05, 16.93], [3.16, 9.12, 17.37], [1.04, 0.4, 17.8], [3.16, 2.48, 18.24], [1.04, 4.56, 18.66], [3.16, 6.62, 19.06], [1.05, 8.7, 19.48], [3.16, -0.0, 19.89], [1.05, 2.08, 20.3], [3.16, 4.14, 20.73], [1.05, 6.22, 21.13], [3.17, 8.3, 21.54], [1.05, 10.38, 21.95], [3.17, 1.65, 22.4], [1.05, 3.72, 22.84], [3.17, 5.8, 23.26], [1.05, 7.91, 23.62], [3.17, 10.0, 24.03], [1.05, 1.22, 24.52], [7.41, 1.22, 2.04], [5.3, 10.0, 2.51], [7.41, 7.92, 2.93], [5.3, 5.8, 3.3], [7.41, 3.73, 3.7], [5.3, 1.66, 4.13], [7.42, 10.38, 4.59], [5.3, 8.31, 5.01], [7.42, 6.23, 5.43], [5.3, 4.17, 5.84], [7.42, 2.09, 6.23], [5.3, 0.01, 6.65], [7.42, 8.71, 7.06], [5.3, 6.64, 7.49], [7.42, 4.58, 7.92], [5.31, 2.5, 8.28], [7.43, 0.43, 8.73], [5.31, 9.16, 9.17], [7.42, 7.07, 9.61], [5.3, 4.99, 10.03], [7.42, 2.88, 10.31], [5.33, 0.83, 10.79], [7.44, 9.59, 11.25], [5.3, 7.58, 11.72], [7.42, 5.6, 12.16], [5.31, 3.46, 12.3], [7.37, 3.51, 14.28], [5.27, 5.46, 14.34], [7.39, 7.52, 14.82], [5.27, 9.54, 15.26], [7.38, 0.78, 15.74], [5.26, 2.86, 16.15], [7.39, 4.99, 16.59], [5.28, 7.05, 16.93], [7.39, 9.12, 17.37], [5.28, 0.4, 17.82], [7.39, 2.48, 18.24], [5.28, 4.56, 18.66], [7.39, 6.62, 19.06], [5.28, 8.7, 19.48], [7.4, -0.0, 19.88], [5.28, 2.08, 20.3], [7.4, 4.15, 20.74], [5.28, 6.22, 21.13], [7.4, 8.3, 21.54], [5.28, 10.37, 21.96], [7.4, 1.65, 22.4], [5.28, 3.72, 22.84], [7.4, 5.8, 23.26], [5.29, 7.91, 23.62], [7.4, 10.0, 24.04], [5.29, 1.22, 24.52], [1.06, 1.25, 2.2], [3.18, 10.06, 2.62], [1.06, 7.97, 2.88], [3.18, 5.81, 3.34], [1.06, 3.74, 3.74], [3.18, 1.68, 4.19], [1.07, 10.37, 4.62], [3.19, 8.29, 4.98], [1.07, 6.23, 5.39], [3.18, 4.16, 5.77], [1.07, 2.08, 6.19], [3.18, -0.0, 6.66], [1.08, 8.72, 7.1], [3.18, 6.66, 7.55], [1.08, 4.57, 7.94], [3.2, 2.5, 8.3], [1.11, 0.48, 8.73], [3.2, 9.15, 9.14], [1.07, 7.03, 9.58], [3.19, 4.93, 10.1], [1.06, 2.94, 10.49], [3.28, 0.78, 10.71], [1.1, 9.56, 11.09], [3.17, 7.58, 11.55], [1.08, 5.42, 12.09], [0.91, 3.5, 14.22], [3.14, 5.44, 14.2], [1.05, 7.5, 14.97], [3.16, 9.54, 15.43], [1.05, 0.75, 15.74], [3.16, 2.85, 16.04], [1.04, 4.99, 16.61], [3.16, 7.01, 16.96], [1.04, 9.09, 17.4], [3.13, 0.42, 17.85], [1.04, 2.48, 18.21], [3.16, 4.54, 18.66], [1.05, 6.64, 19.01], [3.16, 8.71, 19.43], [1.05, -0.01, 19.9], [3.16, 2.07, 20.34], [1.05, 4.14, 20.75], [3.17, 6.22, 21.17], [1.05, 8.28, 21.58], [3.17, 10.36, 21.92], [1.05, 1.67, 22.37], [3.17, 3.74, 22.8], [1.05, 5.8, 23.21], [3.17, 7.96, 23.67], [1.05, 10.06, 23.92], [3.17, 1.25, 24.35], [5.3, 1.25, 2.2], [7.41, 10.05, 2.62], [5.3, 7.97, 2.88], [7.41, 5.81, 3.34], [5.3, 3.74, 3.74], [7.42, 1.68, 4.19], [5.3, 10.37, 4.62], [7.41, 8.29, 4.98], [5.3, 6.23, 5.39], [7.42, 4.16, 5.78], [5.3, 2.09, 6.18], [7.42, -0.0, 6.68], [5.3, 8.72, 7.12], [7.42, 6.65, 7.55], [5.3, 4.57, 7.94], [7.41, 2.52, 8.28], [5.3, 0.47, 8.66], [7.42, 9.15, 9.12], [5.31, 7.05, 9.58], [7.42, 4.95, 10.1], [5.32, 2.92, 10.56], [7.4, 0.82, 10.68], [5.3, 9.55, 11.11], [7.44, 7.59, 11.54], [5.28, 5.47, 12.08], [5.3, 3.5, 14.12], [7.39, 5.51, 14.16], [5.27, 7.5, 14.97], [7.4, 9.54, 15.42], [5.27, 0.72, 15.86], [7.36, 2.82, 16.1], [5.28, 4.97, 16.6], [7.39, 7.01, 16.97], [5.28, 9.11, 17.39], [7.42, 0.41, 17.85], [5.28, 2.49, 18.22], [7.39, 4.55, 18.66], [5.28, 6.64, 19.0], [7.4, 8.71, 19.43], [5.28, -0.01, 19.89], [7.39, 2.07, 20.34], [5.28, 4.14, 20.75], [7.4, 6.22, 21.17], [5.28, 8.28, 21.58], [7.4, 10.36, 21.92], [5.28, 1.67, 22.37], [7.4, 3.74, 22.8], [5.28, 5.79, 23.22], [7.4, 7.97, 23.67], [5.28, 10.06, 23.92], [7.4, 1.25, 24.35], [1.9, 1.6, 12.79]]}, "run_times": ["search for forms and paths on the learned potential PET-MAD, 2 runs (231 atoms): 35 to 7,139 s each on 16 vCPUs (AMD EPYC 9755, Intel Xeon).", "r²SCAN relaxations of forms, paths and saddles in the DFT code, 72 runs (231 atoms): 352 to 3,115 s each on 16 vCPUs (AMD EPYC, Intel Xeon).", "search for forms and paths on the learned potential PET-MAD, 14 runs (127 to 231 atoms): 4 to 4,725 s each on 8 vCPUs (AMD EPYC, AMD EPYC 9755, Intel Xeon).", "r²SCAN relaxations of forms, paths and saddles in the DFT code, 5 runs (231 atoms): 16 to 47 s each on one H100.", "force constants on the learned potential PET-MAD, from which DFT's optimiser starts, 4 runs (231 atoms): 60 to 95 s each on 8 vCPUs (AMD EPYC 9755).", "r²SCAN single point, with a search for lower electronic states, in the DFT code, 16 runs (127 to 232 atoms): 30 to 83 s each on one H200.", "PBEsol stresses of the perfect crystal, for its lattice, in the DFT code (2 atoms): 5 s on 16 vCPUs (AMD EPYC).", "PBEsol single point, with a search for lower electronic states, in the DFT code, 5 runs (127 to 231 atoms): 25 to 39 s each on one H200.", "PBEsol single point, with a search for lower electronic states, in the DFT code, 2 runs (231 to 232 atoms): 39 to 42 s each on one H100.", "RPBE stresses of the perfect crystal, for its lattice, in the DFT code (2 atoms): 5 s on 16 vCPUs (AMD EPYC).", "RPBE single point, with a search for lower electronic states, in the DFT code, 5 runs (127 to 231 atoms): 19 to 38 s each on one H200.", "RPBE single point, with a search for lower electronic states, in the DFT code, 2 runs (231 to 232 atoms): 37 to 41 s each on one H100.", "r²SCAN relaxations of forms, paths and saddles in the DFT code, 4 runs (127 atoms): 228 to 724 s each on 8 vCPUs (AMD EPYC).", "r²SCAN single point, with a search for lower electronic states, in the DFT code (128 atoms): 316 s on 16 vCPUs (AMD EPYC).", "PBEsol single point, with a search for lower electronic states, in the DFT code (128 atoms): 151 s on 16 vCPUs (AMD EPYC).", "RPBE single point, with a search for lower electronic states, in the DFT code (128 atoms): 141 s on 16 vCPUs (AMD EPYC)."]}